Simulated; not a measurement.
{"material": "P2₁/c TaON(100) on Fm-3m SrO(100)", "family": "junctions of semiconductors and insulators", "design": {"substrate": "SrO", "film": "TaON", "fit": 1}, "method": "One abrupt interface between two stoichiometric slabs in vacuum, at 0 K, with the film strained to the substrate. Indices are on the axes of each space group's standard setting. Each crystal was relaxed beforehand in r²SCAN+rVV10 in VASP. The learned potential PET-MAD ranked its faces and endings, and with D3 chose the arrangement, and but for magnetic metals and some other magnets set the film's thinning and inner displacements and each slab's far face, which DFT holds as they are. r²SCAN+rVV10 in our DFT code (PAW, 480 eV, dipole correction) relaxed up to 6 Å on each side of the interface, and the same atoms of each slab alone, for up to three pairs of endings. The values are those of the pair with the highest work of separation less the cost of its two cuts, which is the potential's less what the bare slabs gain in DFT. Band edges are those of the unstrained bulk crystals in HSE06, plus any spin–orbit shift from r²SCAN in VASP, lined up by the atoms' potentials in each slab's middle, and followed to the interface along any field there.", "check_against_measurements": {"summary": "The valence offsets were compared with published measurements on 103 pairs, whatever face was measured, and the conduction offsets on 40, many of them derived from measured gaps. They were 0.91 and 0.93 eV off (root mean square). Half of the valence offsets were within 0.38 eV, but 19 missed by over 1 eV, and the worst by 3.9 eV. Sorted afterwards, those with a face that is said to be made neutral by a partly filled plane, or with a warning of a field, did no better than predicting no change, and those with a gap of over 6 eV were about 1.2 eV off. The work and the dipole are unchecked. About a fifth of the library was added after this comparison: most of its magnets, ordered alloys and semimetals, every crystal of over 24 atoms, and those with Pr, Nd or a noble gas.", "properties": {"valence offset": {"bar": "missed, with a mean error in a change of 0.92 eV, against a bar of 0.35 and 1.76 for predicting no change", "least_change_taken_as_resolved": "0.95 eV"}, "conduction offset": {"bar": "missed, with a mean error in a change of 0.70 eV, against a bar of 0.35 and 1.42 for predicting no change", "least_change_taken_as_resolved": "0.95 eV"}}}, "known_limit": "Our DFT code often warns that a k-mesh, which is shifted off Γ, lacks the crystal's symmetry. For 107 bulk crystals with that warning, the HSE06 gaps were within 0.1 eV of VASP's. Its effect on the slabs is untested.", "warnings": ["Nothing tests how far the two crystals would react in time, or whether this interface could be grown. Other faces, endings or oxygen contents can give very different values."], "substrate": {"formula": "SrO", "space_group": "Fm-3m", "lattice_lengths_A": [5.149, 5.149, 5.149], "face": "(100)", "cells_in_the_ending": 1, "outer_planes_before_relaxing": "SrO, SrO at 2.6 Å", "on_the_relaxed_bare_face": "each element's outermost atom lies at a depth of 0.0 Å for Sr and 0.1 Å for O", "hse06_gap_eV": 4.77, "r2scan_rvv10_gap_without_spin_orbit_coupling_eV": 3.75, "spin_orbit_coupling_included": true, "bare_ionisation_energy_eV": 4.81, "bare_electron_affinity_eV": 0.04}, "film": {"formula": "TaON", "space_group": "P2_1/c", "lattice_lengths_A": [4.957, 5.031, 5.174], "face": "(100)", "cells_in_the_ending": 1, "outer_planes_before_relaxing": "O₂, Ta₂ at 1.1 Å, N₂ at 1.9 Å, N₂ at 2.4 Å", "on_the_relaxed_bare_face": "each element's outermost atom lies at a depth of 0.0 Å for O, 1.1 Å for Ta and 1.7 Å for N", "note": "The lattice lengths are the unstrained crystal's, and the bare levels the strained film's.", "hse06_gap_eV": 3.08, "r2scan_rvv10_gap_without_spin_orbit_coupling_eV": 2.31, "spin_orbit_coupling_included": true, "bare_ionisation_energy_eV": 7.81, "bare_electron_affinity_eV": 4.74}, "fit": "1 cell of TaON(100) on 2 of SrO(100), with [001] along [001], in 26.5 Å² and 76 atoms; the film is strained by +2.3% and −0.5% in the plane and −0.6% along its normal", "values": {"valence_offset_eV": 0.72, "conduction_offset_eV": -0.98, "work_of_separation_J_per_m2": 1.46, "shortest_distance_across_A": 2.01, "interface_dipole_eV": 3.72, "alignment": "straddling (type I), with the lower conduction edge in TaON and the higher valence edge in TaON"}, "standard_errors": {}, "definitions": {"valence_offset_eV": "The film's valence edge less the substrate's.", "conduction_offset_eV": "The film's conduction edge less the substrate's.", "work_of_separation_J_per_m2": "The energy to part the interface into two relaxed slabs, with the film still strained.", "shortest_distance_across_A": "The shortest distance between an atom of the substrate and one of the film.", "interface_dipole_eV": "How far joining raises the film's levels against the substrate's, from where a common vacuum level puts them."}, "search": ["the learned potential PET-MAD, with D3's dispersion, relaxed 32 placings, and has a work of separation of 1.15 J/m² for this one", "SrO ends, before relaxing and in one cell of its face, in SrO, SrO at 2.6 Å", "TaON ends, before relaxing and in one cell of its face, in O₂, Ta₂ at 1.1 Å, N₂ at 1.9 Å, N₂ at 2.4 Å"], "other_endings": [], "bonding": "shortest distance across 2.01 Å (Ta–O, the film's atom first); contacts within 1.17 times their covalent radii and 0.7 Å of both atoms' shortest: Ta–O 3.8 per nm² at 2.01 Å, O–Sr 15.1 per nm² at 2.42–2.57 Å", "structure": {"cell_A": [[3.641, 3.641, 0.0], [-3.641, 3.641, 0.0], [0.0, 0.0, 50.4]], "symbols": "Sr O Sr O Sr O Sr O Sr O Sr O Sr O Sr O Sr O Sr O Sr O Sr O Sr O Sr O O O Ta Ta N N N N Ta Ta O O O O Ta Ta N N N N Ta Ta O O O O Ta Ta N N N N Ta Ta O O O O Ta Ta N N N N Ta Ta O O", "substrate_atoms": 28, "positions_from_the_learned_potential_A": [[3.64, 3.64, 7.16], [-1.82, 5.46, 7.24], [1.82, 1.82, 9.71], [3.64, 3.64, 9.72], [0.0, 0.0, 12.3], [1.82, 1.82, 12.3], [1.82, 1.82, 14.87], [0.0, 0.0, 14.87], [0.0, 0.0, 17.44], [-1.82, 5.46, 17.44], [-1.81, 5.45, 20.04], [-0.02, 0.03, 19.98], [3.61, 3.67, 22.6], [-1.69, 5.35, 22.48], [-0.0, 3.64, 7.16], [1.82, 5.46, 7.24], [-1.82, 1.82, 9.71], [-0.0, 3.64, 9.72], [0.0, 3.64, 12.3], [1.82, 5.46, 12.3], [1.82, 5.46, 14.87], [0.0, 3.64, 14.87], [0.0, 3.64, 17.44], [-1.82, 1.82, 17.44], [1.81, 5.47, 20.04], [0.03, 3.62, 19.98], [0.03, 3.61, 22.6], [-1.93, 1.95, 22.47], [0.15, 5.77, 43.23], [-1.51, 3.79, 43.24], [-1.42, 5.33, 42.1], [-1.94, 2.21, 42.1], [1.99, 3.83, 41.51], [0.2, 1.99, 41.51], [0.13, 5.52, 40.77], [-1.76, 3.76, 40.77], [-0.07, 0.33, 40.16], [0.34, 3.57, 40.16], [1.94, 3.17, 39.05], [-0.47, 1.93, 39.05], [-2.92, 3.16, 38.38], [-0.48, 4.36, 38.39], [-0.95, 6.0, 37.3], [-1.27, 2.69, 37.29], [2.54, 4.41, 36.57], [0.77, 2.53, 36.57], [0.69, 6.1, 36.02], [-1.18, 4.33, 36.02], [0.54, 0.86, 35.29], [0.87, 4.17, 35.29], [2.5, 3.71, 34.18], [0.08, 2.5, 34.18], [-2.34, 3.73, 33.55], [0.08, 4.95, 33.55], [-0.37, 6.58, 32.44], [-0.69, 3.27, 32.44], [-0.52, 1.35, 31.71], [1.35, 3.11, 31.71], [-2.37, 3.04, 31.16], [-0.6, 4.91, 31.16], [1.12, 1.44, 30.43], [1.45, 4.75, 30.43], [-0.54, 0.64, 29.33], [0.64, 3.09, 29.33], [-1.77, 4.29, 28.65], [0.65, 5.51, 28.65], [-3.41, 3.48, 27.57], [-0.15, 3.87, 27.57], [0.03, 1.92, 26.95], [1.92, 3.67, 26.95], [-1.82, 3.63, 26.19], [-0.01, 5.45, 26.19], [1.63, 2.09, 25.63], [-1.55, 1.62, 25.63], [0.02, 1.76, 24.5], [1.76, 3.66, 24.5]], "relaxed_positions_A": [[3.64, 3.64, 7.16], [-1.82, 5.46, 7.24], [1.82, 1.82, 9.71], [3.64, 3.64, 9.72], [0.0, 0.0, 12.3], [1.82, 1.82, 12.3], [1.82, 1.82, 14.87], [0.0, 0.0, 14.87], [0.0, 0.0, 17.44], [-1.82, 5.46, 17.44], [-1.81, 5.45, 19.93], [-0.04, 0.02, 20.03], [3.61, 3.62, 22.84], [-1.41, 5.18, 23.57], [-0.0, 3.64, 7.16], [1.82, 5.46, 7.24], [-1.82, 1.82, 9.71], [-0.0, 3.64, 9.72], [0.0, 3.64, 12.3], [1.82, 5.46, 12.3], [1.82, 5.46, 14.87], [0.0, 3.64, 14.87], [0.0, 3.64, 17.44], [-1.82, 1.82, 17.44], [1.8, 5.47, 20.04], [0.02, 3.62, 20.0], [0.02, 3.58, 22.7], [-1.96, 2.0, 22.35], [0.19, 5.77, 43.19], [-1.47, 3.78, 43.19], [-1.39, 5.33, 42.05], [-1.91, 2.21, 42.06], [2.03, 3.83, 41.47], [0.24, 1.98, 41.47], [0.16, 5.52, 40.73], [-1.72, 3.76, 40.73], [-0.03, 0.33, 40.12], [0.38, 3.56, 40.12], [1.97, 3.17, 39.01], [-0.43, 1.93, 39.01], [-2.88, 3.15, 38.34], [-0.45, 4.35, 38.34], [-0.91, 6.0, 37.25], [-1.24, 2.69, 37.25], [2.58, 4.4, 36.52], [0.81, 2.53, 36.52], [0.73, 6.09, 35.98], [-1.14, 4.33, 35.98], [0.58, 0.86, 35.25], [0.91, 4.17, 35.25], [2.54, 3.71, 34.14], [0.12, 2.5, 34.13], [-2.3, 3.73, 33.51], [0.12, 4.94, 33.51], [-0.33, 6.58, 32.4], [-0.66, 3.27, 32.39], [-0.48, 1.34, 31.67], [1.39, 3.11, 31.67], [-2.33, 3.03, 31.12], [-0.57, 4.91, 31.12], [1.16, 1.44, 30.39], [1.48, 4.75, 30.39], [-0.52, 0.62, 29.3], [0.67, 3.08, 29.3], [-1.71, 4.29, 28.64], [0.72, 5.51, 28.63], [-3.4, 3.5, 27.55], [-0.1, 3.84, 27.53], [0.09, 1.9, 26.91], [1.96, 3.63, 26.91], [-1.79, 3.63, 26.19], [0.03, 5.47, 26.2], [1.72, 2.03, 25.45], [-1.54, 1.64, 25.69], [-0.09, 1.82, 24.44], [1.65, 3.79, 24.48]], "largest_force_eV_per_A": 0.065}, "run_times": ["structure search with the learned potential PET-MAD and D3 (76 atoms): 102 s on 16 vCPUs (Intel Xeon).", "r²SCAN+rVV10 potentials and edges of a bulk crystal in our DFT code, 2 runs (2 to 12 atoms): 6 s each on 16 vCPUs (AMD EPYC, Intel Xeon).", "HSE06 band edges of a bulk crystal in our DFT code, 2 runs (2 to 12 atoms): 6 to 8 s each on 16 vCPUs (AMD EPYC, Intel Xeon).", "r²SCAN+rVV10 relaxation of a slab in our DFT code, 3 runs (28 to 76 atoms): 22 to 681 s each on 16 vCPUs (AMD EPYC, Intel Xeon).", "r²SCAN+rVV10 single point of a slab in our DFT code, 3 runs (28 to 76 atoms): 11 to 40 s each on 16 vCPUs (AMD EPYC)."]}